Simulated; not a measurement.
{"series": "Ordered monolayers: R–SO₃H → RSO₃* + ½ H₂; bare Cu(100); 5.26 molecules per nm²", "what_changes": "the tail", "about": "These values are gathered from the members' own records, and the series may have further members that aren't given here. A pair of members is compared in the methods that have both. The methods disagree on it if two put it in opposite orders, each by more than any stated margin, and it's otherwise too close to tell if one is within that margin. Signs are counted likewise. A percentage is null where the mean size is within the margin. Agreement between methods doesn't show that they're right.", "quantities": [{"quantity": "the energy of the equation, per molecule, in eV", "methods_and_checks": ["Plane-wave PAW DFT in VASP 6.6.1, at 0 K with no vibrations. rev-vdW-DF2 relaxed the structures, and r²SCAN+rVV10, optB88-vdW and BEEF-vdW are single points on those. These calculations missed our marks against measured monolayers, as their changes of work function are off by 69 to 87%, mostly too negative, and their energies are unchecked. A second, harder search of 55 random layers found a packing over 0.1 eV lower for 3 of them, by up to 0.3 eV (16%). It moved their changes of work function, which depend strongly on the packing, by about 0.14 eV (12%) on average, and by up to 1.6 eV."], "members": [{"member": "R = butyl", "rev-vdW-DF2": -1.48, "r²SCAN+rVV10": -1.85, "optB88-vdW": -1.77, "BEEF-vdW": -0.97}, {"member": "R = phenyl", "note": "This layer is overcrowded: in rev-vdW-DF2 that of 4.51 per nm², at -1.63 eV a molecule, is lower even per area.", "rev-vdW-DF2": -1.36, "r²SCAN+rVV10": -1.81, "optB88-vdW": -1.65, "BEEF-vdW": -0.71}, {"member": "R = dodecyl", "rev-vdW-DF2": -2.19, "r²SCAN+rVV10": -2.58, "optB88-vdW": -2.77, "BEEF-vdW": -1.47}, {"member": "R = octadecyl", "rev-vdW-DF2": -2.73, "r²SCAN+rVV10": -3.13, "optB88-vdW": -3.52, "BEEF-vdW": -1.84}], "agreement": {"margin": 0.1, "all methods": {"on_each_member's_sign": {"agree": 4, "disagree": 0}, "on_each_pair's_order": {"agree": 5, "disagree": 0, "too_close_to_tell": 1}}, "r²SCAN+rVV10 against rev-vdW-DF2": {"on_each_member's_sign": {"agree": 4, "disagree": 0}, "on_each_pair's_order": {"agree": 5, "disagree": 0, "too_close_to_tell": 1}, "mean_difference": -0.403, "mean_absolute_difference_as_percent_of_the_mean_size": 20.7, "mean_absolute_difference_in_changes_between_members_as_percent_of_their_mean_size": 5.2}, "optB88-vdW against rev-vdW-DF2": {"on_each_member's_sign": {"agree": 4, "disagree": 0}, "on_each_pair's_order": {"agree": 6, "disagree": 0}, "mean_difference": -0.487, "mean_absolute_difference_as_percent_of_the_mean_size": 25.1, "mean_absolute_difference_in_changes_between_members_as_percent_of_their_mean_size": 37.1}, "BEEF-vdW against rev-vdW-DF2": {"on_each_member's_sign": {"agree": 4, "disagree": 0}, "on_each_pair's_order": {"agree": 6, "disagree": 0}, "mean_difference": 0.693, "mean_absolute_difference_as_percent_of_the_mean_size": 35.7, "mean_absolute_difference_in_changes_between_members_as_percent_of_their_mean_size": 25.1}}}, {"quantity": "the change of work function, in eV", "methods_and_checks": ["Plane-wave PAW DFT in VASP 6.6.1, at 0 K with no vibrations. rev-vdW-DF2 relaxed the structures, and r²SCAN+rVV10, optB88-vdW and BEEF-vdW are single points on those. These calculations missed our marks against measured monolayers, as their changes of work function are off by 69 to 87%, mostly too negative, and their energies are unchecked. A second, harder search of 55 random layers found a packing over 0.1 eV lower for 3 of them, by up to 0.3 eV (16%). It moved their changes of work function, which depend strongly on the packing, by about 0.14 eV (12%) on average, and by up to 1.6 eV."], "members": [{"member": "R = butyl", "rev-vdW-DF2": -0.58, "r²SCAN+rVV10": -0.59, "optB88-vdW": -0.52, "BEEF-vdW": -0.39}, {"member": "R = phenyl", "note": "This layer is overcrowded: in rev-vdW-DF2 that of 4.51 per nm², at -1.63 eV a molecule, is lower even per area.", "rev-vdW-DF2": -1.74, "r²SCAN+rVV10": -1.79, "optB88-vdW": -1.7, "BEEF-vdW": -1.57}, {"member": "R = dodecyl", "rev-vdW-DF2": -0.59, "r²SCAN+rVV10": -0.59, "optB88-vdW": -0.55, "BEEF-vdW": -0.39}, {"member": "R = octadecyl", "rev-vdW-DF2": -0.62, "r²SCAN+rVV10": -0.62, "optB88-vdW": -0.59, "BEEF-vdW": -0.42}], "agreement": {"margin": 0.3, "all methods": {"on_each_member's_sign": {"agree": 4, "disagree": 0}, "on_each_pair's_order": {"agree": 3, "disagree": 0, "too_close_to_tell": 3}}, "r²SCAN+rVV10 against rev-vdW-DF2": {"on_each_member's_sign": {"agree": 4, "disagree": 0}, "on_each_pair's_order": {"agree": 3, "disagree": 0, "too_close_to_tell": 3}, "mean_difference": -0.015, "mean_absolute_difference_as_percent_of_the_mean_size": 1.7, "mean_absolute_difference_in_changes_between_members_as_percent_of_their_mean_size": 4.6}, "optB88-vdW against rev-vdW-DF2": {"on_each_member's_sign": {"agree": 4, "disagree": 0}, "on_each_pair's_order": {"agree": 3, "disagree": 0, "too_close_to_tell": 3}, "mean_difference": 0.0425, "mean_absolute_difference_as_percent_of_the_mean_size": 4.8, "mean_absolute_difference_in_changes_between_members_as_percent_of_their_mean_size": 2.6}, "BEEF-vdW against rev-vdW-DF2": {"on_each_member's_sign": {"agree": 4, "disagree": 0}, "on_each_pair's_order": {"agree": 3, "disagree": 0, "too_close_to_tell": 3}, "mean_difference": 0.19, "mean_absolute_difference_as_percent_of_the_mean_size": 21.5, "mean_absolute_difference_in_changes_between_members_as_percent_of_their_mean_size": 2.8}}}]}